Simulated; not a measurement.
{"series": "Competing phases: a (hkl) superlattice of rutile TiO₂ and GeO₂, with 3 and 1 planes of cations in turn, stress-free", "what_changes": "the layers' plane", "about": "These values are gathered from the members' own records, and the series may have further members that aren't given here. A pair of members is compared in the methods that have both. The methods disagree on it if two put it in opposite orders, each by more than any stated margin, and it's otherwise too close to tell if one is within that margin. Signs are counted likewise. A percentage is null where the mean size is within the margin. Agreement between methods doesn't show that they're right.", "quantities": [{"quantity": "its energy over the compounds into which it could split, in meV per formula unit", "methods_and_checks": ["DFT in VASP at 0 K, in small ordered cells, from structures that the learned potential PET-MAD proposed. Each functional has its own relaxations, but for HSE06, which is on the r²SCAN+rVV10 structures. For such cells it has no check against measurements."], "members": [{"member": "(001)", "r²SCAN+rVV10": 62.7, "PBEsol": 57.9, "LDA": 63.9, "HSE06": 64.1}, {"member": "(100)", "r²SCAN+rVV10": 11.3, "PBEsol": 2.9, "LDA": 4.1, "HSE06": 14.4}, {"member": "(101)", "r²SCAN+rVV10": 54.9, "PBEsol": 49.9, "LDA": 55.0, "HSE06": 55.9}, {"member": "(110)", "r²SCAN+rVV10": 27.0, "PBEsol": 16.5, "LDA": 18.5, "HSE06": 27.4}], "agreement": {"margin": 1.5, "all methods": {"on_each_member's_sign": {"agree": 4, "disagree": 0}, "on_each_pair's_order": {"agree": 6, "disagree": 0}}, "PBEsol against r²SCAN+rVV10": {"on_each_member's_sign": {"agree": 4, "disagree": 0}, "on_each_pair's_order": {"agree": 6, "disagree": 0}, "mean_difference": -7.18, "mean_absolute_difference_as_percent_of_the_mean_size": 18.4, "mean_absolute_difference_in_changes_between_members_as_percent_of_their_mean_size": 11.3}, "LDA against r²SCAN+rVV10": {"on_each_member's_sign": {"agree": 4, "disagree": 0}, "on_each_pair's_order": {"agree": 6, "disagree": 0}, "mean_difference": -3.6, "mean_absolute_difference_as_percent_of_the_mean_size": 10.9, "mean_absolute_difference_in_changes_between_members_as_percent_of_their_mean_size": 20.0}, "HSE06 against r²SCAN+rVV10": {"on_each_member's_sign": {"agree": 4, "disagree": 0}, "on_each_pair's_order": {"agree": 6, "disagree": 0}, "mean_difference": 1.47, "mean_absolute_difference_as_percent_of_the_mean_size": 3.8, "mean_absolute_difference_in_changes_between_members_as_percent_of_their_mean_size": 4.7}}}]}